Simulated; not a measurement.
{"material": "Pa-3 RuTe₂(110) on F-43m AlP(110)", "family": "junctions of semiconductors and insulators", "design": {"substrate": "AlP", "film": "RuTe2", "fit": 1}, "method": "One abrupt interface between two stoichiometric slabs in vacuum, at 0 K, with the film strained to the substrate. Indices are on the axes of each space group's standard setting. Each crystal was relaxed beforehand in r²SCAN+rVV10 in VASP. The learned potential PET-MAD ranked its faces and endings, and with D3 chose the arrangement, and but for magnetic metals and some other magnets set the film's thinning and inner displacements and each slab's far face, which DFT holds as they are. r²SCAN+rVV10 in our DFT code (PAW, 480 eV, dipole correction) relaxed up to 6 Å on each side of the interface, and the same atoms of each slab alone, for up to three pairs of endings. The values are those of the pair with the highest work of separation less the cost of its two cuts, which is the potential's less what the bare slabs gain in DFT. Band edges are those of the unstrained bulk crystals in HSE06, plus any spin–orbit shift from r²SCAN in VASP, lined up by the atoms' potentials in each slab's middle, and followed to the interface along any field there.", "check_against_measurements": {"summary": "The valence offsets were compared with published measurements on 103 pairs, whatever face was measured, and the conduction offsets on 40, many of them derived from measured gaps. They were 0.91 and 0.93 eV off (root mean square). Half of the valence offsets were within 0.38 eV, but 19 missed by over 1 eV, and the worst by 3.9 eV. Sorted afterwards, those with a face that is said to be made neutral by a partly filled plane, or with a warning of a field, did no better than predicting no change, and those with a gap of over 6 eV were about 1.2 eV off. The work and the dipole are unchecked. About a fifth of the library was added after this comparison: most of its magnets, ordered alloys and semimetals, every crystal of over 24 atoms, and those with Pr, Nd or a noble gas.", "properties": {"valence offset": {"bar": "missed, with a mean error in a change of 0.92 eV, against a bar of 0.35 and 1.76 for predicting no change", "least_change_taken_as_resolved": "0.95 eV"}, "conduction offset": {"bar": "missed, with a mean error in a change of 0.70 eV, against a bar of 0.35 and 1.42 for predicting no change", "least_change_taken_as_resolved": "0.95 eV"}}}, "known_limit": "Our DFT code often warns that a k-mesh, which is shifted off Γ, lacks the crystal's symmetry. For 107 bulk crystals with that warning, the HSE06 gaps were within 0.1 eV of VASP's. Its effect on the slabs is untested.", "warnings": ["Nothing tests how far the two crystals would react in time, or whether this interface could be grown. Other faces, endings or oxygen contents can give very different values."], "caution": "Some of these results are doubtful; see the notes after them.", "substrate": {"formula": "AlP", "space_group": "F-43m", "lattice_lengths_A": [5.464, 5.464, 5.464], "face": "(110)", "cells_in_the_ending": 1, "outer_planes_before_relaxing": "AlP, AlP at 1.9 Å", "on_the_relaxed_bare_face": "each element's outermost atom lies at a depth of 0.0 Å for P and 0.6 Å for Al", "hse06_gap_eV": 2.27, "r2scan_rvv10_gap_without_spin_orbit_coupling_eV": 1.86, "spin_orbit_coupling_included": false, "bare_ionisation_energy_eV": 6.28, "bare_electron_affinity_eV": 4.02}, "film": {"formula": "RuTe2", "space_group": "Pa-3", "lattice_lengths_A": [6.417, 6.417, 6.417], "face": "(110)", "cells_in_the_ending": 1, "outer_planes_before_relaxing": "Te, Ru₂Te₂ at 1.1 Å, Te₂ at 2.3 Å (the cut goes through a plane of Te₂, and leaves it partly filled, with Te)", "on_the_relaxed_bare_face": "each element's outermost atom lies at a depth of 0.0 Å for Te and 1.2 Å for Ru", "note": "The lattice lengths are the unstrained crystal's, and the bare levels the strained film's.", "hse06_gap_eV": 0.7, "r2scan_rvv10_gap_without_spin_orbit_coupling_eV": 0.26, "spin_orbit_coupling_included": true, "bare_ionisation_energy_eV": 5.68, "bare_electron_affinity_eV": 4.97}, "fit": "1 cell of RuTe₂(110) on 3 of AlP(110), with [001] along [1-1-2], in 63.3 Å² and 120 atoms; the film is strained by +4.3% and +4.3% in the plane and −2.1% along its normal", "values": {"valence_offset_eV": 0.13, "conduction_offset_eV": -1.43, "work_of_separation_J_per_m2": 1.21, "shortest_distance_across_A": 2.5, "interface_dipole_eV": -0.48, "alignment": "between types I and II, as the two valence edges are nearly level"}, "standard_errors": {}, "definitions": {"valence_offset_eV": "The film's valence edge less the substrate's.", "conduction_offset_eV": "The film's conduction edge less the substrate's.", "work_of_separation_J_per_m2": "The energy to part the interface into two relaxed slabs, with the film still strained.", "shortest_distance_across_A": "The shortest distance between an atom of the substrate and one of the film.", "interface_dipole_eV": "How far joining raises the film's levels against the substrate's, from where a common vacuum level puts them."}, "search": ["the learned potential PET-MAD, with D3's dispersion, relaxed 32 placings, and has a work of separation of 1.15 J/m² for this one", "AlP ends, before relaxing and in one cell of its face, in AlP, AlP at 1.9 Å", "RuTe₂ ends, before relaxing and in one cell of its face, in Te, Ru₂Te₂ at 1.1 Å, Te₂ at 2.3 Å (the cut goes through a plane of Te₂, and leaves it partly filled, with Te)"], "other_endings": [], "bonding": "shortest distance across 2.50 Å (Te–P, the film's atom first); contacts within 1.17 times their covalent radii and 0.7 Å of both atoms' shortest: Te–P 1.6 per nm² at 2.50 Å, Ru–Al 1.6 per nm² at 2.51 Å, Ru–P 1.6 per nm² at 2.52 Å, Te–Al 4.7 per nm² at 2.70–2.95 Å", "structure": {"cell_A": [[3.863, 5.464, 0.0], [-7.727, 5.464, 0.0], [0.0, 0.0, 56.0]], "symbols": "Al P Al P Al P Al P Al P Al P Al P Al P Al P Al P Al P Al P Al P Al P Al P Al P Al P Al P Al P Al P Al P Al P Al P Al P Al P Al P Al P Al P Al P Al P Te Ru Ru Te Te Te Te Ru Ru Te Te Te Te Ru Ru Te Te Te Te Ru Ru Te Te Te Te Ru Ru Te Te Te Te Ru Ru Te Te Te Te Ru Ru Te Te Te Te Ru Ru Te Te Te Te Ru Ru Te Te Te Te Ru Ru Te Te Te", "substrate_atoms": 60, "positions_from_the_learned_potential_A": [[-1.94, 7.79, 8.21], [-3.87, 6.69, 7.61], [-3.86, 5.47, 9.63], [-1.93, 9.56, 9.72], [-1.93, 8.18, 11.66], [-3.86, 6.81, 11.62], [-3.86, 5.46, 13.57], [-5.8, 4.1, 13.57], [-1.93, 8.2, 15.5], [-3.86, 6.83, 15.5], [-3.86, 5.46, 17.43], [-5.8, 4.1, 17.43], [-1.93, 8.2, 19.36], [-3.86, 6.83, 19.36], [-3.89, 5.48, 21.28], [-1.93, 9.55, 21.32], [-1.91, 8.17, 23.26], [-3.91, 6.93, 23.17], [-3.96, 5.35, 24.85], [-1.88, 9.39, 25.27], [-5.8, 7.79, 8.21], [-0.0, 1.22, 7.61], [-0.0, 0.0, 9.63], [1.93, 4.1, 9.72], [-5.79, 8.18, 11.66], [0.0, 1.34, 11.62], [0.0, 0.0, 13.57], [1.93, 4.1, 13.57], [1.93, 2.73, 15.5], [0.0, 1.37, 15.5], [0.0, 0.0, 17.43], [1.93, 4.1, 17.43], [1.93, 2.73, 19.36], [-0.0, 1.37, 19.36], [-7.71, 5.47, 21.32], [1.94, 4.09, 21.34], [1.9, 2.85, 23.4], [0.05, 1.33, 23.3], [-3.81, 10.84, 25.26], [1.92, 4.05, 25.52], [-1.94, 2.33, 8.21], [-0.0, 6.69, 7.61], [-0.0, 5.47, 9.63], [-1.93, 4.1, 9.72], [-1.93, 2.72, 11.66], [0.0, 6.81, 11.62], [-0.0, 5.46, 13.57], [-1.93, 4.1, 13.57], [-1.93, 2.73, 15.5], [0.0, 6.83, 15.5], [-0.0, 5.46, 17.43], [-1.93, 4.1, 17.43], [-1.93, 2.73, 19.36], [0.0, 6.83, 19.36], [0.0, 5.43, 21.25], [-1.95, 4.11, 21.23], [-1.91, 2.62, 23.04], [-0.01, 6.77, 23.17], [0.12, 5.48, 25.16], [-1.89, 4.16, 24.78], [-2.64, 6.35, 48.39], [-0.91, 4.82, 47.18], [-4.54, 7.49, 47.14], [-3.21, 3.31, 47.4], [1.43, 6.01, 47.36], [0.61, 2.61, 46.4], [-3.22, 9.53, 46.33], [-4.72, 3.39, 45.17], [3.03, 6.06, 45.18], [-1.31, 6.17, 45.09], [-4.23, 6.05, 45.1], [-2.26, 2.69, 44.09], [1.59, 4.04, 44.06], [-4.7, 7.47, 42.94], [-0.83, 4.73, 42.94], [-7.09, 6.11, 42.95], [-2.31, 8.82, 42.93], [-3.25, 5.4, 41.85], [0.61, 6.78, 41.81], [-0.84, 0.64, 40.72], [-4.7, 3.37, 40.72], [-5.19, 8.86, 40.71], [-0.36, 3.34, 40.72], [-6.14, 5.43, 39.63], [-2.28, 6.79, 39.59], [-0.84, 4.73, 38.5], [-4.7, 7.46, 38.5], [-3.23, 3.38, 38.5], [1.55, 6.09, 38.49], [0.61, 2.67, 37.41], [-3.26, 9.51, 37.37], [-4.7, 3.37, 36.28], [-0.84, 0.64, 36.28], [-1.33, 6.13, 36.27], [-4.22, 6.07, 36.28], [-2.28, 2.7, 35.19], [1.59, 4.06, 35.15], [-4.7, 7.47, 34.06], [-0.83, 4.73, 34.06], [-7.09, 6.11, 34.06], [-2.31, 8.82, 34.05], [-3.25, 5.4, 32.97], [0.61, 6.78, 32.93], [-0.84, 0.63, 31.85], [-4.69, 3.38, 31.86], [-5.18, 8.85, 31.81], [-0.34, 3.33, 31.83], [-6.14, 5.45, 30.76], [-2.28, 6.81, 30.72], [-0.81, 4.71, 29.61], [-4.71, 7.51, 29.57], [-3.22, 3.38, 29.68], [1.55, 6.06, 29.64], [0.63, 2.67, 28.43], [-3.26, 9.57, 28.47], [-4.73, 3.42, 27.5], [-0.75, 0.73, 27.5], [-1.31, 6.25, 27.49], [-4.17, 6.01, 27.43], [-2.5, 2.38, 26.41]], "relaxed_positions_A": [[-1.94, 7.79, 8.21], [-3.87, 6.69, 7.61], [-3.86, 5.47, 9.63], [-1.93, 9.56, 9.72], [-1.93, 8.18, 11.66], [-3.86, 6.81, 11.62], [-3.86, 5.46, 13.57], [-5.8, 4.1, 13.57], [-1.93, 8.2, 15.5], [-3.86, 6.83, 15.5], [-3.86, 5.46, 17.43], [-5.8, 4.1, 17.43], [-1.93, 8.2, 19.36], [-3.86, 6.83, 19.36], [-3.9, 5.48, 21.29], [-1.93, 9.54, 21.32], [-1.92, 8.17, 23.28], [-3.91, 6.92, 23.18], [-3.98, 5.32, 24.84], [-1.9, 9.39, 25.29], [-5.8, 7.79, 8.21], [-0.0, 1.22, 7.61], [-0.0, 0.0, 9.63], [1.93, 4.1, 9.72], [-5.79, 8.18, 11.66], [0.0, 1.34, 11.62], [0.0, 0.0, 13.57], [1.93, 4.1, 13.57], [1.93, 2.73, 15.5], [0.0, 1.37, 15.5], [0.0, 0.0, 17.43], [1.93, 4.1, 17.43], [1.93, 2.73, 19.36], [0.0, 1.37, 19.36], [-7.71, 5.47, 21.34], [1.94, 4.09, 21.36], [1.9, 2.85, 23.44], [0.05, 1.34, 23.32], [-3.8, 10.88, 25.3], [1.92, 4.08, 25.57], [-1.94, 2.33, 8.21], [-0.0, 6.69, 7.61], [-0.0, 5.47, 9.63], [-1.93, 4.1, 9.72], [-1.93, 2.72, 11.66], [0.0, 6.81, 11.62], [0.0, 5.46, 13.57], [-1.93, 4.1, 13.57], [-1.93, 2.73, 15.5], [0.0, 6.83, 15.5], [0.0, 5.46, 17.43], [-1.93, 4.1, 17.43], [-1.93, 2.73, 19.36], [0.0, 6.83, 19.36], [0.01, 5.43, 21.26], [-1.95, 4.11, 21.23], [-1.92, 2.63, 23.05], [-0.02, 6.78, 23.18], [0.11, 5.51, 25.18], [-1.88, 4.17, 24.79], [-2.64, 6.34, 48.4], [-0.91, 4.81, 47.19], [-4.54, 7.48, 47.15], [-3.21, 3.3, 47.42], [1.43, 6.0, 47.37], [0.61, 2.6, 46.41], [-3.22, 9.53, 46.35], [-4.72, 3.38, 45.18], [3.02, 6.05, 45.19], [-1.32, 6.16, 45.1], [-4.23, 6.05, 45.11], [-2.26, 2.68, 44.11], [1.59, 4.04, 44.07], [-4.7, 7.46, 42.95], [-0.84, 4.73, 42.95], [-7.09, 6.11, 42.96], [-2.32, 8.81, 42.94], [-3.26, 5.4, 41.86], [0.6, 6.77, 41.82], [-0.84, 0.63, 40.73], [-4.7, 3.36, 40.73], [-5.19, 8.85, 40.72], [-0.36, 3.34, 40.74], [-6.14, 5.42, 39.64], [-2.28, 6.79, 39.6], [-0.84, 4.73, 38.51], [-4.7, 7.46, 38.51], [-3.23, 3.37, 38.52], [1.55, 6.08, 38.5], [0.61, 2.67, 37.42], [-3.26, 9.5, 37.38], [-4.71, 3.36, 36.29], [-0.84, 0.63, 36.29], [-1.33, 6.12, 36.28], [-4.22, 6.07, 36.3], [-2.28, 2.69, 35.2], [1.58, 4.06, 35.16], [-4.7, 7.46, 34.07], [-0.84, 4.73, 34.07], [-7.09, 6.11, 34.07], [-2.32, 8.81, 34.06], [-3.26, 5.4, 32.98], [0.6, 6.77, 32.94], [-0.84, 0.62, 31.87], [-4.69, 3.37, 31.87], [-5.18, 8.85, 31.82], [-0.35, 3.32, 31.83], [-6.14, 5.43, 30.77], [-2.27, 6.8, 30.73], [-0.8, 4.74, 29.6], [-4.7, 7.51, 29.57], [-3.22, 3.38, 29.69], [1.55, 6.06, 29.66], [0.66, 2.67, 28.37], [-3.25, 9.55, 28.47], [-4.71, 3.43, 27.52], [-0.74, 0.75, 27.53], [-1.31, 6.27, 27.5], [-4.17, 6.01, 27.45], [-2.49, 2.39, 26.44]], "largest_force_eV_per_A": 0.038}, "notes_on_the_results": {"warnings": ["Alone, the slab of RuTe₂ has states deep in its gap, as a face that isn't fully reconstructed does. Its bare levels, the dipole and the work may therefore be far from a real surface's, and so may the line-up where the crystals hardly bond.", "The joined cell has next to no gap in r²SCAN, so the offsets depend on how the states there are filled."]}, "run_times": ["structure search with the learned potential PET-MAD and D3 (120 atoms): 351 s on 16 vCPUs (AMD EPYC).", "r²SCAN+rVV10 potentials and edges of a bulk crystal in our DFT code, 2 runs (2 to 12 atoms): 9 to 12 s each on 16 vCPUs (AMD EPYC).", "HSE06 band edges of a bulk crystal in our DFT code, 2 runs (2 to 12 atoms): 4 to 16 s each on 16 vCPUs (AMD EPYC, Intel Xeon).", "r²SCAN+rVV10 relaxation of a slab in our DFT code, 3 runs (60 to 120 atoms): 31 to 538 s each on 16 vCPUs (AMD EPYC, Intel Xeon).", "r²SCAN+rVV10 single point of a slab in our DFT code, 3 runs (60 to 120 atoms): 28 to 191 s each on 16 vCPUs (Intel Xeon)."]}